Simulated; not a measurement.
{"material": "F-43m YNiSb(110) on F-43m CdSe(110)", "family": "junctions of semiconductors and insulators", "design": {"substrate": "CdSe F-43m", "film": "YNiSb", "fit": 1}, "method": "One abrupt interface between two stoichiometric slabs in vacuum, at 0 K, with the film strained to the substrate. Indices are on the axes of each space group's standard setting. Each crystal was relaxed beforehand in r²SCAN+rVV10 in VASP. The learned potential PET-MAD ranked its faces and endings, and with D3 chose the arrangement, and but for magnetic metals and some other magnets set the film's thinning and inner displacements and each slab's far face, which DFT holds as they are. r²SCAN+rVV10 in our DFT code (PAW, 480 eV, dipole correction) relaxed up to 6 Å on each side of the interface, and the same atoms of each slab alone, for up to three pairs of endings. The values are those of the pair with the highest work of separation less the cost of its two cuts, which is the potential's less what the bare slabs gain in DFT. Band edges are those of the unstrained bulk crystals in HSE06, plus any spin–orbit shift from r²SCAN in VASP, lined up by the atoms' potentials in each slab's middle, and followed to the interface along any field there.", "check_against_measurements": {"summary": "The valence offsets were compared with published measurements on 103 pairs, whatever face was measured, and the conduction offsets on 40, many of them derived from measured gaps. They were 0.91 and 0.93 eV off (root mean square). Half of the valence offsets were within 0.38 eV, but 19 missed by over 1 eV, and the worst by 3.9 eV. Sorted afterwards, those with a face that is said to be made neutral by a partly filled plane, or with a warning of a field, did no better than predicting no change, and those with a gap of over 6 eV were about 1.2 eV off. The work and the dipole are unchecked. About a fifth of the library was added after this comparison: most of its magnets, ordered alloys and semimetals, every crystal of over 24 atoms, and those with Pr, Nd or a noble gas.", "properties": {"valence offset": {"bar": "missed, with a mean error in a change of 0.92 eV, against a bar of 0.35 and 1.76 for predicting no change", "least_change_taken_as_resolved": "0.95 eV"}, "conduction offset": {"bar": "missed, with a mean error in a change of 0.70 eV, against a bar of 0.35 and 1.42 for predicting no change", "least_change_taken_as_resolved": "0.95 eV"}}}, "known_limit": "Our DFT code often warns that a k-mesh, which is shifted off Γ, lacks the crystal's symmetry. For 107 bulk crystals with that warning, the HSE06 gaps were within 0.1 eV of VASP's. Its effect on the slabs is untested.", "warnings": ["Nothing tests how far the two crystals would react in time, or whether this interface could be grown. Other faces, endings or oxygen contents can give very different values."], "caution": "Some of these results are doubtful; see the notes after them.", "substrate": {"formula": "CdSe", "space_group": "F-43m", "lattice_lengths_A": [6.111, 6.111, 6.111], "face": "(110)", "cells_in_the_ending": 1, "outer_planes_before_relaxing": "CdSe, CdSe at 2.2 Å", "on_the_relaxed_bare_face": "each element's outermost atom lies at a depth of 0.0 Å for Se and 0.7 Å for Cd", "hse06_gap_eV": 1.39, "r2scan_rvv10_gap_without_spin_orbit_coupling_eV": 1.01, "spin_orbit_coupling_included": true, "bare_ionisation_energy_eV": 6.18, "bare_electron_affinity_eV": 4.79}, "film": {"formula": "YNiSb", "space_group": "F-43m", "lattice_lengths_A": [6.312, 6.312, 6.312], "face": "(110)", "cells_in_the_ending": 1, "outer_planes_before_relaxing": "YNiSb, YNiSb at 2.2 Å", "on_the_relaxed_bare_face": "each element's outermost atom lies at a depth of 0.0 Å for Sb, 0.1 Å for Y and 0.3 Å for Ni", "note": "The lattice lengths are the unstrained crystal's, and the bare levels the strained film's.", "hse06_gap_eV": 0.4, "r2scan_rvv10_gap_without_spin_orbit_coupling_eV": 0.4, "spin_orbit_coupling_included": true, "bare_ionisation_energy_eV": 3.77, "bare_electron_affinity_eV": 3.37}, "fit": "1 cell of YNiSb(110) on 1 of CdSe(110), with [1-10] along [1-10], in 26.4 Å² and 52 atoms; the film is strained by −3.2% and −3.2% in the plane and +2.3% along its normal", "values": {"valence_offset_eV": 1.54, "conduction_offset_eV": 0.55, "work_of_separation_J_per_m2": 1.75, "shortest_distance_across_A": 2.48, "interface_dipole_eV": -0.87, "alignment": "a broken gap (type III), with the lower conduction edge in CdSe and the higher valence edge in YNiSb"}, "standard_errors": {"valence_offset_eV": 0.2, "conduction_offset_eV": 0.2, "interface_dipole_eV": 0.2}, "definitions": {"valence_offset_eV": "The film's valence edge less the substrate's.", "conduction_offset_eV": "The film's conduction edge less the substrate's.", "work_of_separation_J_per_m2": "The energy to part the interface into two relaxed slabs, with the film still strained.", "shortest_distance_across_A": "The shortest distance between an atom of the substrate and one of the film.", "interface_dipole_eV": "How far joining raises the film's levels against the substrate's, from where a common vacuum level puts them.", "standard_errors": "Rough allowances for tied endings, a field in a slab, charge in r²SCAN's bands or a semimetal's gap on the k-mesh. They aren't statistical, and leave out the method's own error."}, "search": ["the learned potential PET-MAD, with D3's dispersion, relaxed 32 placings, and has a work of separation of 1.79 J/m² for this one", "CdSe ends, before relaxing and in one cell of its face, in CdSe, CdSe at 2.2 Å", "YNiSb ends, before relaxing and in one cell of its face, in YNiSb, YNiSb at 2.2 Å"], "other_endings": [], "bonding": "shortest distance across 2.48 Å (Ni–Se, the film's atom first); contacts within 1.17 times their covalent radii and 0.7 Å of both atoms' shortest: Ni–Se 3.8 per nm² at 2.48 Å, Ni–Cd 3.8 per nm² at 2.70 Å, Y–Se 7.6 per nm² at 2.84–2.89 Å, Sb–Cd 7.6 per nm² at 2.89–2.96 Å", "structure": {"cell_A": [[4.321, 0.0, 0.0], [0.0, 6.111, 0.0], [0.0, 0.0, 57.6]], "symbols": "Cd Se Cd Se Cd Se Cd Se Cd Se Cd Se Cd Se Cd Se Cd Se Cd Se Cd Se Y Ni Sb Y Ni Sb Y Ni Sb Y Ni Sb Y Ni Sb Y Ni Sb Y Ni Sb Y Ni Sb Y Ni Sb Y Ni Sb", "substrate_atoms": 22, "positions_from_the_learned_potential_A": [[0.0, 0.48, 7.33], [2.17, 1.69, 6.6], [2.17, 3.07, 8.83], [0.0, 4.6, 9.0], [0.01, 0.04, 11.15], [2.16, 1.57, 11.06], [2.16, 3.06, 13.26], [0.0, 4.58, 13.26], [0.0, 0.0, 15.42], [2.16, 1.53, 15.42], [2.16, 3.06, 17.58], [0.0, 4.58, 17.58], [0.0, 0.0, 19.74], [2.16, 1.53, 19.74], [2.16, 3.06, 21.9], [0.0, 4.58, 21.9], [4.29, 0.0, 24.02], [2.13, 1.52, 24.07], [2.25, 3.09, 26.12], [0.08, 4.65, 26.23], [3.32, 5.31, 28.56], [3.2, 1.89, 28.41], [3.26, 4.74, 50.95], [1.1, 0.28, 50.74], [3.26, 1.7, 51.0], [1.1, 1.73, 48.63], [3.26, 3.3, 48.64], [1.1, 4.79, 48.65], [3.26, 4.77, 46.36], [1.1, 0.22, 46.36], [3.26, 1.74, 46.36], [1.1, 1.72, 44.08], [3.26, 3.28, 44.08], [1.1, 4.8, 44.08], [3.26, 4.77, 41.8], [1.1, 0.22, 41.8], [3.26, 1.74, 41.8], [1.1, 1.72, 39.51], [3.26, 3.28, 39.51], [1.1, 4.8, 39.51], [3.26, 4.77, 37.23], [1.1, 0.22, 37.23], [3.26, 1.74, 37.23], [1.1, 1.72, 34.95], [3.26, 3.27, 34.97], [1.1, 4.81, 34.98], [3.26, 4.77, 32.74], [1.1, 0.25, 32.66], [3.26, 1.74, 32.65], [1.08, 1.66, 30.27], [3.25, 3.34, 30.38], [1.11, 4.75, 30.52]], "relaxed_positions_A": [[0.0, 0.48, 7.33], [2.17, 1.69, 6.6], [2.17, 3.07, 8.83], [0.0, 4.6, 9.0], [0.01, 0.04, 11.15], [2.16, 1.57, 11.06], [2.16, 3.06, 13.26], [0.0, 4.58, 13.26], [0.0, 0.0, 15.42], [2.16, 1.53, 15.42], [2.16, 3.06, 17.58], [0.0, 4.58, 17.58], [0.0, 0.0, 19.74], [2.16, 1.53, 19.74], [2.16, 3.06, 21.9], [0.0, 4.58, 21.9], [4.29, -0.01, 24.07], [2.14, 1.51, 24.04], [2.27, 3.07, 26.14], [0.12, 4.64, 26.24], [3.31, 5.29, 28.62], [3.19, 1.86, 28.38], [3.25, 4.73, 50.96], [1.09, 0.28, 50.75], [3.25, 1.69, 51.01], [1.09, 1.72, 48.64], [3.25, 3.3, 48.65], [1.09, 4.78, 48.66], [3.25, 4.77, 46.37], [1.09, 0.22, 46.37], [3.25, 1.74, 46.37], [1.09, 1.71, 44.09], [3.25, 3.27, 44.09], [1.09, 4.79, 44.09], [3.25, 4.77, 41.81], [1.09, 0.22, 41.81], [3.25, 1.74, 41.81], [1.09, 1.71, 39.53], [3.25, 3.27, 39.53], [1.09, 4.79, 39.53], [3.25, 4.77, 37.25], [1.09, 0.22, 37.25], [3.25, 1.74, 37.24], [1.09, 1.72, 34.95], [3.25, 3.28, 34.97], [1.09, 4.8, 34.98], [3.26, 4.77, 32.73], [1.09, 0.25, 32.66], [3.25, 1.74, 32.63], [1.07, 1.62, 30.25], [3.25, 3.28, 30.42], [1.1, 4.72, 30.5]], "largest_force_eV_per_A": 0.012}, "notes_on_the_results": {"warnings": ["In the slab of YNiSb, the elements' potentials have shifted from the bulk's by amounts that differ by 0.29 eV, and their mean places its edges.", "In r²SCAN's narrower gaps the two crystals' bands overlap, so charge that passes between them may make the offsets too small.", "The joined cell has rearranged, moving an atom of Cd in CdSe by 1.3 Å, and another search could end elsewhere."]}, "run_times": ["structure search with the learned potential PET-MAD and D3 (52 atoms): 110 s on 16 vCPUs (AMD EPYC).", "r²SCAN+rVV10 potentials and edges of a bulk crystal in our DFT code, 2 runs (2 to 3 atoms): 6 to 7 s each on 16 vCPUs (Intel Xeon).", "HSE06 band edges of a bulk crystal in our DFT code, 2 runs (2 to 3 atoms): 7 to 11 s each on 16 vCPUs (AMD EPYC, Intel Xeon).", "r²SCAN+rVV10 relaxation of a slab in our DFT code, 3 runs (22 to 52 atoms): 31 to 334 s each on 16 vCPUs (AMD EPYC).", "r²SCAN+rVV10 single point of a slab in our DFT code, 3 runs (22 to 52 atoms): 18 to 83 s each on 16 vCPUs (AMD EPYC)."]}